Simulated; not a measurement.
{"material": "I4/mmm Ba₄Sb₂O(001) on I4/mmm CaO₂(001)", "family": "junctions of semiconductors and insulators", "design": {"substrate": "CaO2", "film": "Ba4Sb2O", "fit": 1}, "method": "One abrupt interface between two stoichiometric slabs in vacuum, at 0 K, with the film strained to the substrate. Indices are on the axes of each space group's standard setting. Each crystal was relaxed beforehand in r²SCAN+rVV10 in VASP. The learned potential PET-MAD ranked its faces and endings, and with D3 chose the arrangement, and but for magnetic metals and some other magnets set the film's thinning and inner displacements and each slab's far face, which DFT holds as they are. r²SCAN+rVV10 in our DFT code (PAW, 480 eV, dipole correction) relaxed up to 6 Å on each side of the interface, and the same atoms of each slab alone, for up to three pairs of endings. The values are those of the pair with the highest work of separation less the cost of its two cuts, which is the potential's less what the bare slabs gain in DFT. Band edges are those of the unstrained bulk crystals in HSE06, plus any spin–orbit shift, lined up by the atoms' potentials in each slab's middle, and followed to the interface along any field there. The spin–orbit shifts of Ba₄Sb₂O are from r²SCAN in VASP.", "check_against_measurements": {"summary": "The valence offsets were compared with published measurements on 103 pairs, whatever face was measured, and the conduction offsets on 40, many of them derived from measured gaps. They were 0.91 and 0.93 eV off (root mean square). Half of the valence offsets were within 0.38 eV, but 19 missed by over 1 eV, and the worst by 3.9 eV. Sorted afterwards, those with a face that is said to be made neutral by a partly filled plane, or with a warning of a field, did no better than predicting no change, and those with a gap of over 6 eV were about 1.2 eV off. The work and the dipole are unchecked. About a fifth of the library was added after this comparison: most of its magnets, ordered alloys and semimetals, every crystal of over 24 atoms, and those with Pr, Nd or a noble gas.", "properties": {"valence offset": {"bar": "missed, with a mean error in a change of 0.92 eV, against a bar of 0.35 and 1.76 for predicting no change", "least_change_taken_as_resolved": "0.95 eV"}, "conduction offset": {"bar": "missed, with a mean error in a change of 0.70 eV, against a bar of 0.35 and 1.42 for predicting no change", "least_change_taken_as_resolved": "0.95 eV"}}}, "known_limit": "Our DFT code often warns that a k-mesh, which is shifted off Γ, lacks the crystal's symmetry. For 107 bulk crystals with that warning, the HSE06 gaps were within 0.1 eV of VASP's. Its effect on the slabs is untested.", "warnings": ["Nothing tests how far the two crystals would react in time, or whether this interface could be grown. Other faces, endings or oxygen contents can give very different values."], "caution": "Some of these results are doubtful; see the notes after them.", "substrate": {"formula": "CaO2", "space_group": "I4/mmm", "lattice_lengths_A": [3.273, 3.273, 6.634], "face": "(001)", "cells_in_the_ending": 1, "outer_planes_before_relaxing": "O, Ca at 0.8 Å, O at 1.5 Å", "on_the_relaxed_bare_face": "each element's outermost atom lies at a depth of 0.0 Å for O and 0.8 Å for Ca", "hse06_gap_eV": 5.02, "r2scan_rvv10_gap_without_spin_orbit_coupling_eV": 3.51, "spin_orbit_coupling_included": false, "bare_ionisation_energy_eV": 6.45, "bare_electron_affinity_eV": 1.43}, "film": {"formula": "Ba4Sb2O", "space_group": "I4/mmm", "lattice_lengths_A": [5.251, 5.251, 18.231], "face": "(001)", "cells_in_the_ending": 1, "outer_planes_before_relaxing": "Ba, Sb at 0.6 Å", "on_the_relaxed_bare_face": "each element's outermost atom lies at a depth of 0.0 Å for Ba, 0.5 Å for Sb and 2.6 Å for O", "note": "The lattice lengths are the unstrained crystal's, and the bare levels the strained film's.", "hse06_gap_eV": 0.96, "r2scan_rvv10_gap_without_spin_orbit_coupling_eV": 0.91, "spin_orbit_coupling_included": true, "bare_ionisation_energy_eV": 3.43, "bare_electron_affinity_eV": 2.47}, "fit": "2 cells of Ba₄Sb₂O(001) on 5 of CaO₂(001), with [110] along [120], in 53.6 Å² and 132 atoms; the film is strained by −1.5% and −1.5% in the plane and +1.1% along its normal", "values": {"valence_offset_eV": 3.41, "conduction_offset_eV": -0.65, "work_of_separation_J_per_m2": 1.3, "shortest_distance_across_A": 2.07, "interface_dipole_eV": 0.38, "alignment": "straddling (type I), with the lower conduction edge in Ba₄Sb₂O and the higher valence edge in Ba₄Sb₂O"}, "standard_errors": {}, "definitions": {"valence_offset_eV": "The film's valence edge less the substrate's.", "conduction_offset_eV": "The film's conduction edge less the substrate's.", "work_of_separation_J_per_m2": "The energy to part the interface into two relaxed slabs, with the film still strained.", "shortest_distance_across_A": "The shortest distance between an atom of the substrate and one of the film.", "interface_dipole_eV": "How far joining raises the film's levels against the substrate's, from where a common vacuum level puts them."}, "search": ["the learned potential PET-MAD, with D3's dispersion, relaxed 32 placings, and has a work of separation of 1.35 J/m² for this one", "CaO₂ ends, before relaxing and in one cell of its face, in O, Ca at 0.8 Å, O at 1.5 Å", "Ba₄Sb₂O ends, before relaxing and in one cell of its face, in Ba, Sb at 0.6 Å"], "other_endings": [], "bonding": "shortest distance across 2.07 Å (Sb–O, the film's atom first); contacts within 1.17 times their covalent radii and 0.7 Å of both atoms' shortest: Sb–O 1.9 per nm² at 2.07 Å, Ba–O 11.2 per nm² at 2.60–2.92 Å, Sb–Ca 1.9 per nm² at 3.27 Å", "structure": {"cell_A": [[3.273, 6.546, 0.0], [-6.546, 3.273, 0.0], [0.0, 0.0, 60.48]], "symbols": "O Ca O O Ca O O Ca O O Ca O O Ca O O Ca O O Ca O O Ca O O Ca O O Ca O O Ca O O Ca O O Ca O O Ca O O Ca O O Ca O O Ca O O Ca O O Ca O O Ca O O Ca O O Ca O O Ca O O Ca O O Ca O O Ca O O Ca O O Ca O O Ca O O Ca O Ba Sb Ba Ba O Sb Ba Ba Sb Ba Ba O Sb Ba Ba Sb Ba Ba O Sb Ba Ba Sb Ba Ba O Sb Ba Ba Sb Ba Ba O Sb Ba Ba Sb Ba Ba O Sb Ba", "substrate_atoms": 90, "positions_from_the_learned_potential_A": [[-3.28, 3.26, 7.54], [-1.64, 4.9, 8.36], [-3.27, 3.27, 9.05], [-1.65, 4.91, 10.9], [-3.28, 3.27, 11.66], [-1.64, 4.91, 12.4], [-3.27, 3.27, 14.21], [-1.64, 4.91, 14.96], [-3.27, 3.27, 15.72], [-1.64, 4.91, 17.53], [-3.27, 3.27, 18.28], [-1.64, 4.91, 19.03], [-3.27, 3.27, 20.85], [-1.61, 4.95, 21.57], [-3.24, 3.21, 22.33], [-1.76, 4.76, 24.2], [-3.41, 3.19, 24.53], [-1.4, 4.93, 25.65], [-3.28, 6.54, 7.54], [-1.64, 8.18, 8.36], [-3.27, 6.54, 9.05], [-1.65, 8.19, 10.9], [-3.28, 6.55, 11.66], [-1.64, 8.18, 12.4], [-3.27, 6.55, 14.21], [-1.64, 8.18, 14.96], [-3.27, 6.55, 15.72], [-1.64, 8.18, 17.53], [-3.27, 6.55, 18.28], [-1.64, 8.18, 19.03], [-3.27, 6.55, 20.85], [-1.63, 8.15, 21.45], [-3.25, 6.58, 22.36], [-1.71, 8.0, 24.5], [-3.35, 6.35, 24.96], [-1.54, 8.47, 25.93], [-3.28, 9.81, 7.54], [-4.91, 4.9, 8.36], [-3.27, 9.81, 9.05], [-4.92, 4.91, 10.9], [3.26, 6.55, 11.66], [-4.91, 4.91, 12.4], [0.0, 0.0, 14.21], [-4.91, 4.91, 14.96], [0.0, 0.0, 15.72], [-4.91, 4.91, 17.53], [0.0, 0.0, 18.28], [-4.91, 4.91, 19.03], [0.0, 0.0, 20.85], [-4.9, 4.92, 21.75], [-3.24, 9.76, 22.34], [-4.95, 4.88, 24.37], [0.0, 0.02, 24.68], [-3.59, 5.67, 27.38], [-0.0, 3.26, 7.54], [1.63, 4.9, 8.36], [-0.0, 3.27, 9.05], [1.62, 4.91, 10.9], [-0.01, 3.27, 11.66], [1.64, 4.91, 12.4], [0.0, 3.27, 14.21], [1.64, 4.91, 14.96], [0.0, 3.27, 15.72], [1.64, 4.91, 17.53], [0.0, 3.27, 18.28], [1.64, 4.91, 19.03], [0.0, 3.27, 20.85], [1.64, 4.91, 21.48], [-0.01, 3.27, 22.34], [1.59, 4.95, 24.41], [0.0, 3.26, 24.6], [1.88, 4.99, 25.88], [-0.0, 6.54, 7.54], [-1.64, 1.63, 8.36], [-0.0, 6.54, 9.05], [-1.65, 1.64, 10.9], [-0.01, 6.55, 11.66], [-1.64, 1.64, 12.4], [0.0, 6.55, 14.21], [-1.64, 1.64, 14.96], [0.0, 6.55, 15.72], [-1.64, 1.64, 17.53], [0.0, 6.55, 18.28], [-1.64, 1.64, 19.03], [0.0, 6.55, 20.85], [-1.64, 1.61, 21.44], [0.05, 6.55, 22.35], [-1.74, 1.57, 24.35], [0.12, 6.67, 25.62], [-1.45, 1.82, 25.82], [-3.19, 8.44, 52.94], [0.08, 6.81, 52.36], [-2.37, 5.99, 49.91], [-4.01, 2.72, 49.92], [-3.19, 8.45, 50.29], [0.08, 6.81, 47.25], [-3.2, 8.45, 46.64], [0.08, 6.81, 43.74], [-3.19, 8.44, 43.13], [-4.01, 2.72, 40.58], [-2.38, 5.99, 40.59], [0.08, 6.81, 40.58], [-3.19, 8.45, 38.04], [0.08, 6.81, 37.43], [-3.19, 8.44, 34.53], [0.08, 6.81, 33.91], [-2.42, 5.97, 31.45], [-3.97, 2.61, 31.47], [-3.2, 8.45, 31.76], [0.02, 6.78, 28.97], [-3.25, 8.16, 28.05], [-1.55, 3.53, 52.94], [-4.83, 5.17, 52.36], [-0.74, 1.08, 49.91], [0.9, 4.35, 49.92], [-1.55, 3.54, 50.29], [-4.83, 5.17, 47.25], [-1.56, 3.54, 46.64], [-4.83, 5.17, 43.74], [-1.56, 3.53, 43.13], [0.9, 4.36, 40.58], [-0.74, 1.08, 40.59], [-4.83, 5.17, 40.58], [-1.56, 3.54, 38.04], [-4.83, 5.17, 37.43], [-1.56, 3.54, 34.53], [-4.83, 5.17, 33.91], [-0.63, 1.12, 31.25], [0.86, 4.45, 31.46], [-1.57, 3.52, 31.81], [-5.05, 5.15, 28.69], [-1.9, 3.74, 27.9]], "relaxed_positions_A": [[-3.28, 3.26, 7.54], [-1.64, 4.9, 8.36], [-3.27, 3.27, 9.05], [-1.65, 4.91, 10.9], [-3.28, 3.27, 11.66], [-1.64, 4.91, 12.4], [-3.27, 3.27, 14.21], [-1.64, 4.91, 14.96], [-3.27, 3.27, 15.72], [-1.64, 4.91, 17.53], [-3.27, 3.27, 18.28], [-1.64, 4.91, 19.03], [-3.27, 3.27, 20.85], [-1.6, 4.97, 21.67], [-3.2, 3.25, 22.32], [-1.78, 4.72, 24.16], [-3.39, 3.17, 24.6], [-1.4, 4.94, 25.58], [-3.28, 6.54, 7.54], [-1.64, 8.18, 8.36], [-3.27, 6.54, 9.05], [-1.65, 8.19, 10.9], [-3.28, 6.55, 11.66], [-1.64, 8.18, 12.4], [-3.27, 6.55, 14.21], [-1.64, 8.18, 14.96], [-3.27, 6.55, 15.72], [-1.64, 8.18, 17.53], [-3.27, 6.55, 18.28], [-1.64, 8.18, 19.03], [-3.27, 6.55, 20.85], [-1.61, 8.18, 21.48], [-3.22, 6.64, 22.35], [-1.71, 8.0, 24.43], [-3.33, 6.35, 25.02], [-1.6, 8.42, 25.88], [-3.28, 9.81, 7.54], [-4.91, 4.9, 8.36], [-3.27, 9.81, 9.05], [-4.92, 4.91, 10.9], [3.26, 6.55, 11.66], [-4.91, 4.91, 12.4], [0.0, 0.0, 14.21], [-4.91, 4.91, 14.96], [0.0, 0.0, 15.72], [-4.91, 4.91, 17.53], [0.0, 0.0, 18.28], [-4.91, 4.91, 19.03], [0.0, 0.0, 20.85], [-4.86, 4.94, 21.88], [-3.23, 9.81, 22.33], [-4.95, 4.87, 24.3], [-0.01, -0.01, 24.68], [-3.57, 5.64, 27.27], [-0.0, 3.26, 7.54], [1.63, 4.9, 8.36], [-0.0, 3.27, 9.05], [1.62, 4.91, 10.9], [-0.01, 3.27, 11.66], [1.64, 4.91, 12.4], [0.0, 3.27, 14.21], [1.64, 4.91, 14.96], [0.0, 3.27, 15.72], [1.64, 4.91, 17.53], [0.0, 3.27, 18.28], [1.64, 4.91, 19.03], [0.0, 3.27, 20.85], [1.65, 4.93, 21.53], [0.03, 3.32, 22.33], [1.6, 4.92, 24.35], [0.01, 3.27, 24.63], [1.84, 4.98, 25.83], [-0.0, 6.54, 7.54], [-1.64, 1.63, 8.36], [-0.0, 6.54, 9.05], [-1.65, 1.64, 10.9], [-0.01, 6.55, 11.66], [-1.64, 1.64, 12.4], [0.0, 6.55, 14.21], [-1.64, 1.64, 14.96], [0.0, 6.55, 15.72], [-1.64, 1.64, 17.53], [0.0, 6.55, 18.28], [-1.64, 1.64, 19.03], [0.0, 6.55, 20.85], [-1.62, 1.64, 21.49], [0.07, 6.59, 22.34], [-1.74, 1.54, 24.3], [0.12, 6.67, 25.64], [-1.52, 1.87, 25.76], [-3.21, 8.43, 52.91], [0.06, 6.8, 52.33], [-2.4, 5.98, 49.88], [-4.03, 2.71, 49.89], [-3.21, 8.44, 50.26], [0.06, 6.8, 47.22], [-3.22, 8.44, 46.61], [0.06, 6.8, 43.71], [-3.22, 8.43, 43.1], [-4.03, 2.71, 40.55], [-2.4, 5.98, 40.56], [0.06, 6.8, 40.55], [-3.22, 8.44, 38.01], [0.06, 6.8, 37.4], [-3.22, 8.43, 34.5], [0.06, 6.8, 33.88], [-2.42, 5.97, 31.49], [-4.03, 2.67, 31.41], [-3.23, 8.44, 31.68], [0.02, 6.76, 28.91], [-3.28, 8.13, 28.09], [-1.57, 3.52, 52.91], [-4.85, 5.16, 52.33], [-0.76, 1.07, 49.88], [0.88, 4.34, 49.89], [-1.57, 3.53, 50.26], [-4.85, 5.16, 47.22], [-1.58, 3.53, 46.61], [-4.85, 5.16, 43.71], [-1.58, 3.52, 43.1], [0.88, 4.34, 40.55], [-0.76, 1.07, 40.56], [-4.85, 5.16, 40.55], [-1.58, 3.53, 38.01], [-4.85, 5.16, 37.4], [-1.58, 3.52, 34.5], [-4.85, 5.16, 33.88], [-0.75, 1.08, 31.32], [0.84, 4.37, 31.42], [-1.59, 3.51, 31.75], [-5.04, 5.14, 28.64], [-1.89, 3.77, 27.94]], "largest_force_eV_per_A": 0.046}, "notes_on_the_results": {"warnings": ["The joined cell has rearranged, moving an atom of O in CaO₂ by 2.2 Å, and another search could end elsewhere.", "The crystals have begun to react or mix, and the values include that. These atoms have lost at least half of their shortest bonds to their own crystal, and are bonded to the other: 1 O of CaO₂ (from O to Sb).", "The comparison with measurements had no search of the whole zone, and took every spin–orbit shift from r²SCAN, so it doesn't test how the edges of CaO₂ are found here."]}, "run_times": ["structure search with the learned potential PET-MAD and D3 (132 atoms): 330 s on 16 vCPUs (AMD EPYC).", "r²SCAN+rVV10 potentials and edges of a bulk crystal in our DFT code, 2 runs (3 to 7 atoms): 4 to 7 s each on 16 vCPUs (AMD EPYC).", "HSE06 band edges of a bulk crystal in our DFT code, 2 runs (3 to 7 atoms): 6 to 7 s each on 16 vCPUs (AMD EPYC).", "r²SCAN+rVV10 relaxation of a slab in our DFT code, 3 runs (42 to 132 atoms): 77 to 441 s each on 16 vCPUs (Intel Xeon).", "r²SCAN+rVV10 single point of a slab in our DFT code, 3 runs (42 to 132 atoms): 42 to 282 s each on 16 vCPUs (Intel Xeon).", "HSE06 band edges of CaO₂, at listed points and over the zone, in our DFT code (3 atoms): 11 s on 16 vCPUs (AMD EPYC).", "HSE06 band edges of Ba₄Sb₂O, at listed points and over the zone, in our DFT code (7 atoms): 13 s on 16 vCPUs (Intel Xeon)."]}